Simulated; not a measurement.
{"formula": "SrInAsO", "space_group": "P6_3mc", "property": "effective masses", "method": {"name": "r²SCAN without spin–orbit coupling or phonons, as the bare bands' conductivity masses, averaged over each edge's carriers at 300 K", "program": "The DFT code and BoltzTraP2 26.3.1", "known_error": "In our tests against HSE06 with spin–orbit coupling, r²SCAN's mean masses were 8% off for the electrons of 12 semiconductors and 13% off for the holes of nine, which were mostly too light."}, "notes": ["A carrier's mass is the harmonic mean over directions.", "The distance to the next band is the least at one k-point, among the states within 0.1 eV of the edge.", "Spin–orbit coupling on its heavy atoms can change the masses markedly.", "The remaining notes are on the crystal's structure and ground state.", "The gap of an oxide of Zn, Cd, In or tetravalent Sn in r²SCAN is often half the real one."], "structure": {"cell": {"a": 4.184, "c": 12.24}, "sites": [["Sr", "2b", "1/3", "2/3", 0], ["In", "2a", 0, 0, 0.224], ["As", "2b", "1/3", "2/3", 0.3059], ["O", "2a", 0, 0, 0.0539]], "relaxed_in": "r²SCAN", "starting_structure": "a guess, made by putting other elements into another crystal's structure, and relaxing or resizing it with learned potentials"}, "values": {"electron_mass_mₑ": 0.15, "electron_masses_by_direction_mₑ": {"in the ab plane": 0.12, "along c": 0.32}, "electron_density_of_states_mass_mₑ": 0.16, "effective_density_of_conduction_states_at_300_K_per_cm3": 1.5e+18, "conduction_bottom_at": "Γ", "distance_to_the_next_conduction_band_eV": 0.41, "hole_mass_mₑ": 0.56, "hole_masses_by_direction_mₑ": {"in the ab plane": 0.4, "along c": 3.7}, "hole_density_of_states_mass_mₑ": 1.3, "effective_density_of_valence_states_at_300_K_per_cm3": 3.6e+19, "valence_top_at": "Γ", "distance_to_the_next_valence_band_eV": 0.0}, "ground_state": {"method": "r²SCAN", "program": "dft", "energy_above_hull_meV_per_atom": 1, "magnetic_order": "none"}, "notes_on_the_results": {"notes": ["Two bands meet at the valence top."]}, "run_times": {"this_property": ["r²SCAN single point with band energies, 4 runs (8 atoms, 72 k-points): from 15 s (bands at 42 k-points) to 21 s (bands at 81 k-points) on 4 vCPUs (AMD EPYC), summing to 69 s.", "r²SCAN single point with band energies, 2 runs (8 atoms, 72 k-points, bands at 320 k-points): 14 to 15 s each on 16 vCPUs (AMD EPYC).", "BoltzTraP2, band interpolation and Boltzmann transport (8 atoms, 6 bands, 191 irreducible k-points): 32 s on 4 vCPUs (AMD EPYC).", "Together these used 14 vCPU-minutes."]}}